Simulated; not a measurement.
{"material": "Pna2₁ BeSiN₂(100) on I4₁/amd ZrSiO₄(110)", "family": "junctions of semiconductors and insulators", "design": {"substrate": "ZrSiO4", "film": "BeSiN2", "fit": 1}, "method": "One abrupt interface between two stoichiometric slabs in vacuum, at 0 K, with the film strained to the substrate. Indices are on the axes of each space group's standard setting. Each crystal was relaxed beforehand in r²SCAN+rVV10 in VASP. The learned potential PET-MAD ranked its faces and endings, and with D3 chose the arrangement, and but for magnetic metals and some other magnets set the film's thinning and inner displacements and each slab's far face, which DFT holds as they are. r²SCAN+rVV10 in our DFT code (PAW, 480 eV, dipole correction) relaxed up to 6 Å on each side of the interface, and the same atoms of each slab alone, for up to three pairs of endings. The values are those of the pair with the highest work of separation less the cost of its two cuts, which is the potential's less what the bare slabs gain in DFT. Band edges are those of the unstrained bulk crystals in HSE06, plus any spin–orbit shift from r²SCAN in VASP, lined up by the atoms' potentials in each slab's middle, and followed to the interface along any field there.", "check_against_measurements": {"summary": "The valence offsets were compared with published measurements on 103 pairs, whatever face was measured, and the conduction offsets on 40, many of them derived from measured gaps. They were 0.91 and 0.93 eV off (root mean square). Half of the valence offsets were within 0.38 eV, but 19 missed by over 1 eV, and the worst by 3.9 eV. Sorted afterwards, those with a face that is said to be made neutral by a partly filled plane, or with a warning of a field, did no better than predicting no change, and those with a gap of over 6 eV were about 1.2 eV off. The work and the dipole are unchecked. About a fifth of the library was added after this comparison: most of its magnets, ordered alloys and semimetals, every crystal of over 24 atoms, and those with Pr, Nd or a noble gas.", "properties": {"valence offset": {"bar": "missed, with a mean error in a change of 0.92 eV, against a bar of 0.35 and 1.76 for predicting no change", "least_change_taken_as_resolved": "0.95 eV"}, "conduction offset": {"bar": "missed, with a mean error in a change of 0.70 eV, against a bar of 0.35 and 1.42 for predicting no change", "least_change_taken_as_resolved": "0.95 eV"}}}, "warnings": ["Nothing tests how far the two crystals would react in time, or whether this interface could be grown. Other faces, endings or oxygen contents can give very different values."], "caution": "Some of these results are doubtful; see the notes after them.", "substrate": {"formula": "ZrSiO4", "space_group": "I4_1/amd", "lattice_lengths_A": [6.605, 6.605, 5.99], "face": "(110)", "cells_in_the_ending": 1, "outer_planes_before_relaxing": "O₂, ZrSi at 0.9 Å, O₂ at 1.7 Å, O₂ at 2.3 Å", "on_the_relaxed_bare_face": "each element's outermost atom lies at a depth of 0.0 Å for O, 0.8 Å for Si and 1.0 Å for Zr", "hse06_gap_eV": 6.49, "r2scan_rvv10_gap_without_spin_orbit_coupling_eV": 5.27, "spin_orbit_coupling_included": true, "bare_ionisation_energy_eV": 9.26, "bare_electron_affinity_eV": 2.77}, "film": {"formula": "BeSiN2", "space_group": "Pna2_1", "lattice_lengths_A": [4.969, 5.739, 4.672], "face": "(100)", "cells_in_the_ending": 1, "outer_planes_before_relaxing": "BeSiN₂, BeSiN₂ at 0.8 Å, BeSiN₂ at 2.5 Å", "on_the_relaxed_bare_face": "each element's outermost atom lies at a depth of 0.0 Å for N, 0.2 Å for Be and 0.2 Å for Si", "note": "The lattice lengths are the unstrained crystal's, and the bare levels the strained film's.", "hse06_gap_eV": 6.5, "r2scan_rvv10_gap_without_spin_orbit_coupling_eV": 5.76, "spin_orbit_coupling_included": false, "bare_ionisation_energy_eV": 7.6, "bare_electron_affinity_eV": 1.09}, "fit": "2 cells of BeSiN₂(100) on 2 of ZrSiO₄(110), with [010] along [001], in 56.0 Å² and 208 atoms; the film is strained by +4.4% and +0.0% in the plane and −0.9% along its normal", "values": {"valence_offset_eV": 3.5, "conduction_offset_eV": 3.51, "work_of_separation_J_per_m2": 0.86, "shortest_distance_across_A": 1.78, "interface_dipole_eV": 1.83, "alignment": "staggered (type II), with the lower conduction edge in ZrSiO₄ and the higher valence edge in BeSiN₂"}, "standard_errors": {}, "definitions": {"valence_offset_eV": "The film's valence edge less the substrate's.", "conduction_offset_eV": "The film's conduction edge less the substrate's.", "work_of_separation_J_per_m2": "The energy to part the interface into two relaxed slabs, with the film still strained.", "shortest_distance_across_A": "The shortest distance between an atom of the substrate and one of the film.", "interface_dipole_eV": "How far joining raises the film's levels against the substrate's, from where a common vacuum level puts them."}, "search": ["the learned potential PET-MAD, with D3's dispersion, relaxed 32 placings, and has a work of separation of 1.15 J/m² for this one", "ZrSiO₄ ends, before relaxing and in one cell of its face, in O₂, ZrSi at 0.9 Å, O₂ at 1.7 Å, O₂ at 2.3 Å", "BeSiN₂ ends, before relaxing and in one cell of its face, in BeSiN₂, BeSiN₂ at 0.8 Å, BeSiN₂ at 2.5 Å"], "other_endings": [], "bonding": "shortest distance across 1.78 Å (Si–O, the film's atom first); contacts within 1.17 times their covalent radii and 0.7 Å of both atoms' shortest: Si–O 3.6 per nm² at 1.78–1.85 Å", "structure": {"cell_A": [[3.233, 5.042, 0.0], [-7.864, 5.042, 0.0], [0.0, 0.0, 50.4]], "symbols": "O O Zr Si O O O O Zr Si O O O O Zr Si O O O O Zr Si O O O O Zr Si O O O O Zr Si O O O O Zr Si O O O O Zr Si O O O O Zr Si O O O O Zr Si O O O O Zr Si O O O O Zr Si O O O O Zr Si O O O O Zr Si O O O O Zr Si O O O O Zr Si O O N Si Be N N Be Si N Si N Be N N Be Si N Si N Be N N Be Si N N Si Be N N Be Si N Si N Be N N Be Si N Si N Be N N Be Si N Si N Be N N Be Si N N Si Be N N Be Si N Si N Be N N Be Si N Si N Be N N Be Si N N Si Be N N Be Si N Si N Be N N Be Si N Si N Be N N Be Si N Si N Be N N Be Si N", "substrate_atoms": 96, "positions_from_the_learned_potential_A": [[-3.67, 6.14, 7.49], [-0.95, 3.94, 7.48], [0.46, 5.04, 8.52], [-1.16, 2.52, 8.28], [-4.83, 7.28, 9.22], [0.18, 2.82, 9.24], [-6.54, 5.46, 9.92], [1.9, 4.63, 9.93], [1.62, 2.52, 10.75], [-2.32, 5.04, 10.78], [-0.14, 1.36, 11.64], [-4.49, 8.72, 11.63], [0.6, 3.68, 12.23], [-5.23, 6.41, 12.23], [-1.16, 2.52, 13.1], [0.46, 5.04, 13.1], [-0.85, 4.6, 13.96], [-3.79, 5.48, 13.96], [-4.94, 8.0, 14.57], [0.31, 2.08, 14.57], [-2.32, 5.04, 15.43], [1.62, 2.52, 15.43], [1.47, 3.89, 16.3], [-6.1, 6.2, 16.3], [-3.33, 6.2, 16.91], [-1.3, 3.89, 16.91], [-5.09, 5.04, 17.77], [-1.16, 2.52, 17.77], [-4.78, 7.12, 18.63], [0.15, 2.96, 18.63], [-6.56, 5.48, 19.24], [1.93, 4.6, 19.24], [1.62, 2.52, 20.1], [-2.32, 5.04, 20.1], [-0.14, 1.35, 20.99], [-4.5, 8.74, 21.03], [0.59, 3.68, 21.56], [-5.24, 6.41, 21.66], [-1.15, 2.53, 22.4], [0.46, 5.04, 22.4], [-0.86, 4.63, 23.26], [-3.78, 5.47, 23.39], [-4.96, 7.86, 24.06], [0.32, 2.15, 23.86], [3.14, 4.97, 24.71], [1.5, 2.55, 24.91], [1.67, 3.93, 25.76], [-6.86, 6.36, 25.94], [-1.35, 1.09, 7.49], [-3.26, 8.98, 7.48], [-5.09, 5.04, 8.52], [-3.47, 7.56, 8.28], [-2.51, 2.24, 9.22], [-2.13, 7.86, 9.24], [-0.99, 5.46, 9.92], [-3.65, 4.63, 9.93], [-3.93, 2.52, 10.75], [3.23, 5.04, 10.78], [-2.45, 6.4, 11.64], [-2.18, 3.68, 11.63], [-4.95, 3.68, 12.23], [0.32, 6.41, 12.23], [-3.47, 7.56, 13.1], [-5.09, 5.04, 13.1], [-6.39, 4.6, 13.96], [1.76, 5.48, 13.96], [-2.63, 2.96, 14.57], [-2.0, 7.12, 14.57], [-4.63, 10.08, 15.43], [-0.7, 7.56, 15.43], [-4.08, 3.89, 16.3], [-0.55, 6.2, 16.3], [-1.01, 1.15, 16.91], [-3.62, 8.93, 16.91], [0.46, 5.04, 17.77], [-3.47, 7.56, 17.77], [-2.46, 2.08, 18.63], [-2.17, 8.0, 18.63], [-1.01, 5.48, 19.24], [-3.62, 4.6, 19.24], [-0.7, 7.56, 20.1], [-4.63, 10.08, 20.1], [-2.45, 6.39, 21.02], [-2.18, 3.68, 20.99], [-4.96, 3.68, 21.65], [0.34, 6.41, 21.58], [-3.48, 7.55, 22.47], [-5.09, 5.04, 22.51], [-6.39, 4.62, 23.43], [1.75, 5.43, 23.32], [-2.59, 2.93, 23.9], [-2.02, 7.26, 24.02], [-2.2, 5.09, 24.7], [-3.84, 2.47, 24.85], [-3.57, 3.8, 25.85], [-0.67, 6.08, 25.57], [1.53, 2.42, 42.92], [-3.36, 9.11, 42.72], [-5.03, 6.61, 42.74], [3.14, 4.96, 42.9], [-5.18, 4.93, 42.32], [1.8, 3.95, 42.32], [0.28, 1.52, 42.27], [-3.59, 7.49, 42.21], [-4.1, 7.77, 40.51], [0.66, 1.2, 40.54], [-5.73, 5.29, 40.47], [2.3, 3.66, 40.46], [-4.39, 6.22, 39.78], [2.62, 5.26, 39.74], [1.01, 2.72, 39.74], [-2.83, 8.71, 39.75], [-3.28, 9.04, 38.09], [1.44, 2.41, 38.08], [-4.91, 6.52, 38.1], [3.12, 4.97, 38.05], [-5.24, 4.91, 37.31], [1.8, 4.0, 37.27], [0.19, 1.47, 37.27], [-3.61, 7.51, 37.28], [0.67, 1.21, 35.62], [-4.09, 7.78, 35.63], [-5.71, 5.26, 35.64], [2.28, 3.65, 35.59], [-4.39, 6.23, 34.85], [2.61, 5.26, 34.81], [1.0, 2.73, 34.81], [-2.84, 8.71, 34.82], [-3.28, 9.04, 33.17], [1.44, 2.41, 33.16], [-4.91, 6.52, 33.17], [3.12, 4.97, 33.13], [-5.24, 4.91, 32.39], [1.8, 4.0, 32.34], [0.19, 1.47, 32.35], [-3.61, 7.51, 32.35], [-4.09, 7.77, 30.71], [0.68, 1.2, 30.7], [-5.71, 5.25, 30.69], [2.28, 3.67, 30.68], [-4.39, 6.22, 29.97], [2.59, 5.27, 29.93], [1.0, 2.75, 29.92], [-2.86, 8.71, 29.91], [-3.28, 8.97, 28.19], [1.48, 2.43, 28.28], [-4.86, 6.53, 28.18], [3.14, 4.94, 28.08], [-5.23, 4.92, 27.63], [1.67, 4.06, 27.58], [0.22, 1.51, 27.55], [-3.55, 7.43, 27.47], [-2.4, 4.94, 42.92], [0.57, 6.59, 42.72], [-1.1, 4.09, 42.74], [-0.79, 7.48, 42.9], [-1.25, 2.41, 42.32], [-2.13, 6.47, 42.32], [-3.65, 4.04, 42.27], [0.34, 4.97, 42.21], [-0.17, 5.25, 40.51], [-3.27, 3.72, 40.54], [-1.8, 2.77, 40.47], [-1.63, 6.18, 40.46], [-0.46, 3.7, 39.78], [-1.31, 7.78, 39.74], [-2.92, 5.24, 39.74], [1.1, 6.19, 39.75], [0.65, 6.52, 38.09], [-2.49, 4.93, 38.08], [-0.98, 4.0, 38.1], [-0.81, 7.49, 38.05], [-1.3, 2.39, 37.31], [-2.13, 6.52, 37.27], [-3.74, 4.0, 37.27], [0.32, 4.99, 37.28], [-3.26, 3.73, 35.62], [-0.16, 5.26, 35.63], [-1.78, 2.74, 35.64], [-1.65, 6.17, 35.59], [-0.46, 3.71, 34.85], [-1.33, 7.78, 34.81], [-2.93, 5.26, 34.81], [1.09, 6.19, 34.82], [0.65, 6.52, 33.17], [-2.49, 4.93, 33.16], [-0.98, 4.0, 33.17], [-0.81, 7.49, 33.13], [-1.3, 2.39, 32.39], [-2.13, 6.52, 32.34], [-3.74, 4.0, 32.35], [0.32, 4.99, 32.35], [-0.15, 5.25, 30.7], [-3.26, 3.72, 30.7], [-1.78, 2.74, 30.73], [-1.65, 6.17, 30.66], [-0.47, 3.68, 30.0], [-1.34, 7.79, 29.93], [-2.95, 5.25, 29.9], [1.12, 6.22, 29.94], [0.68, 6.48, 28.24], [-2.49, 4.91, 28.21], [-0.96, 3.98, 28.21], [-0.79, 7.47, 28.22], [-1.25, 2.35, 27.49], [-2.22, 6.6, 27.77], [-3.85, 4.02, 27.56], [0.31, 4.91, 27.75]], "relaxed_positions_A": [[-3.67, 6.14, 7.49], [-0.95, 3.94, 7.48], [0.46, 5.04, 8.52], [-1.16, 2.52, 8.28], [-4.83, 7.28, 9.22], [0.18, 2.82, 9.24], [-6.54, 5.46, 9.92], [1.9, 4.63, 9.93], [1.62, 2.52, 10.75], [-2.32, 5.04, 10.78], [-0.14, 1.36, 11.64], [-4.49, 8.72, 11.63], [0.6, 3.68, 12.23], [-5.23, 6.41, 12.23], [-1.16, 2.52, 13.1], [0.46, 5.04, 13.1], [-0.85, 4.6, 13.96], [-3.79, 5.48, 13.96], [-4.94, 8.0, 14.57], [0.31, 2.08, 14.57], [-2.32, 5.04, 15.43], [1.62, 2.52, 15.43], [1.47, 3.89, 16.3], [-6.1, 6.2, 16.3], [-3.33, 6.2, 16.91], [-1.3, 3.89, 16.91], [-5.09, 5.04, 17.77], [-1.16, 2.52, 17.77], [-4.78, 7.12, 18.63], [0.15, 2.96, 18.63], [-6.56, 5.48, 19.24], [1.93, 4.6, 19.24], [1.62, 2.52, 20.1], [-2.32, 5.04, 20.1], [-0.14, 1.37, 20.95], [-4.49, 8.73, 20.99], [0.6, 3.69, 21.52], [-5.24, 6.4, 21.61], [-1.15, 2.52, 22.41], [0.47, 5.04, 22.4], [-0.86, 4.62, 23.21], [-3.77, 5.48, 23.35], [-4.94, 7.84, 24.02], [0.33, 2.16, 23.81], [3.14, 4.96, 24.76], [1.51, 2.55, 24.87], [1.62, 3.96, 25.65], [-6.83, 6.37, 25.9], [-1.35, 1.09, 7.49], [-3.26, 8.98, 7.48], [-5.09, 5.04, 8.52], [-3.47, 7.56, 8.28], [-2.51, 2.24, 9.22], [-2.13, 7.86, 9.24], [-0.99, 5.46, 9.92], [-3.65, 4.63, 9.93], [-3.93, 2.52, 10.75], [3.23, 5.04, 10.78], [-2.45, 6.4, 11.64], [-2.18, 3.68, 11.63], [-4.95, 3.68, 12.23], [0.32, 6.41, 12.23], [-3.47, 7.56, 13.1], [-5.09, 5.04, 13.1], [-6.39, 4.6, 13.96], [1.76, 5.48, 13.96], [-2.63, 2.96, 14.57], [-2.0, 7.12, 14.57], [-4.63, 10.08, 15.43], [-0.7, 7.56, 15.43], [-4.08, 3.89, 16.3], [-0.55, 6.2, 16.3], [-1.01, 1.15, 16.91], [-3.62, 8.93, 16.91], [0.46, 5.04, 17.77], [-3.47, 7.56, 17.77], [-2.46, 2.08, 18.63], [-2.17, 8.0, 18.63], [-1.01, 5.48, 19.24], [-3.62, 4.6, 19.24], [-0.7, 7.56, 20.1], [-4.63, 10.08, 20.1], [-2.46, 6.4, 20.99], [-2.17, 3.67, 20.95], [-4.96, 3.69, 21.61], [0.33, 6.41, 21.55], [-3.48, 7.56, 22.48], [-5.1, 5.04, 22.49], [-6.4, 4.62, 23.38], [1.77, 5.44, 23.28], [-2.6, 2.94, 23.85], [-2.02, 7.28, 23.98], [-2.2, 5.09, 24.7], [-3.84, 2.49, 24.82], [-3.57, 3.8, 25.82], [-0.65, 6.07, 25.49], [1.51, 2.42, 42.92], [-3.37, 9.11, 42.71], [-5.05, 6.61, 42.74], [3.13, 4.96, 42.9], [-5.2, 4.93, 42.32], [1.78, 3.94, 42.32], [0.27, 1.52, 42.27], [-3.6, 7.49, 42.21], [-4.12, 7.77, 40.51], [0.65, 1.2, 40.54], [-5.74, 5.29, 40.47], [2.28, 3.66, 40.46], [-4.4, 6.21, 39.78], [2.61, 5.25, 39.74], [1.0, 2.72, 39.74], [-2.84, 8.71, 39.75], [-3.3, 9.04, 38.09], [1.43, 2.41, 38.08], [-4.92, 6.52, 38.1], [3.11, 4.97, 38.05], [-5.25, 4.91, 37.31], [1.79, 4.0, 37.27], [0.18, 1.47, 37.27], [-3.62, 7.51, 37.28], [0.66, 1.21, 35.62], [-4.11, 7.78, 35.63], [-5.73, 5.26, 35.63], [2.26, 3.65, 35.59], [-4.4, 6.23, 34.85], [2.59, 5.26, 34.8], [0.98, 2.73, 34.81], [-2.85, 8.71, 34.81], [-3.3, 9.04, 33.17], [1.43, 2.41, 33.16], [-4.92, 6.52, 33.17], [3.11, 4.97, 33.13], [-5.25, 4.91, 32.39], [1.79, 4.0, 32.34], [0.18, 1.47, 32.35], [-3.62, 7.51, 32.35], [-4.1, 7.77, 30.7], [0.66, 1.19, 30.69], [-5.73, 5.25, 30.68], [2.27, 3.67, 30.66], [-4.4, 6.22, 29.95], [2.56, 5.28, 29.96], [0.98, 2.74, 29.91], [-2.88, 8.71, 29.87], [-3.28, 8.96, 28.15], [1.48, 2.42, 28.26], [-4.87, 6.52, 28.17], [3.14, 4.93, 28.01], [-5.23, 4.91, 27.59], [1.63, 4.07, 27.63], [0.21, 1.52, 27.54], [-3.55, 7.42, 27.42], [-2.42, 4.94, 42.92], [0.56, 6.59, 42.71], [-1.11, 4.09, 42.74], [-0.8, 7.48, 42.9], [-1.26, 2.4, 42.32], [-2.15, 6.47, 42.32], [-3.67, 4.04, 42.27], [0.33, 4.97, 42.21], [-0.18, 5.25, 40.51], [-3.29, 3.72, 40.54], [-1.81, 2.77, 40.47], [-1.65, 6.18, 40.46], [-0.47, 3.69, 39.78], [-1.32, 7.77, 39.74], [-2.93, 5.24, 39.74], [1.09, 6.19, 39.75], [0.63, 6.51, 38.09], [-2.51, 4.93, 38.08], [-0.99, 4.0, 38.1], [-0.82, 7.49, 38.05], [-1.32, 2.39, 37.31], [-2.15, 6.52, 37.27], [-3.76, 3.99, 37.27], [0.31, 4.99, 37.28], [-3.27, 3.73, 35.62], [-0.17, 5.26, 35.63], [-1.79, 2.74, 35.63], [-1.67, 6.17, 35.59], [-0.47, 3.71, 34.85], [-1.34, 7.78, 34.8], [-2.95, 5.25, 34.81], [1.08, 6.19, 34.81], [0.63, 6.51, 33.17], [-2.51, 4.93, 33.16], [-0.99, 4.0, 33.17], [-0.82, 7.49, 33.13], [-1.32, 2.39, 32.39], [-2.15, 6.52, 32.34], [-3.76, 3.99, 32.35], [0.31, 4.99, 32.35], [-0.16, 5.25, 30.69], [-3.28, 3.72, 30.69], [-1.79, 2.73, 30.72], [-1.66, 6.17, 30.64], [-0.49, 3.68, 29.99], [-1.35, 7.79, 29.91], [-2.95, 5.25, 29.9], [1.11, 6.23, 29.93], [0.66, 6.45, 28.22], [-2.49, 4.91, 28.2], [-0.94, 4.0, 28.22], [-0.8, 7.47, 28.19], [-1.27, 2.34, 27.46], [-2.22, 6.59, 27.76], [-3.84, 4.02, 27.56], [0.3, 4.91, 27.7]], "largest_force_eV_per_A": 0.046}, "notes_on_the_results": {"warnings": ["In the slab of BeSiN₂, the elements' potentials have shifted from the bulk's by amounts that differ by 0.26 eV, and their mean places its edges.", "Alone, the slab of BeSiN₂ has states deep in its gap, as a face that isn't fully reconstructed does. Its bare levels, the dipole and the work may therefore be far from a real surface's, and so may the line-up where the crystals hardly bond."]}, "run_times": ["structure search with the learned potential PET-MAD and D3 (208 atoms): 772 s on 16 vCPUs (AMD EPYC).", "r²SCAN+rVV10 potentials and edges of a bulk crystal in our DFT code, 2 runs (12 to 16 atoms): 5 to 6 s each on 16 vCPUs (AMD EPYC).", "HSE06 band edges of a bulk crystal in our DFT code, 2 runs (12 to 16 atoms): 7 to 9 s each on 16 vCPUs (AMD EPYC).", "r²SCAN+rVV10 relaxation of a slab in our DFT code, 3 runs (96 to 208 atoms): 87 to 374 s each on 16 vCPUs (AMD EPYC, Intel Xeon).", "r²SCAN+rVV10 single point of a slab in our DFT code, 3 runs (96 to 208 atoms): 29 to 150 s each on 16 vCPUs (AMD EPYC, Intel Xeon)."]}